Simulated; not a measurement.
{"formula": "La3Zn3In2", "space_group": "Cmcm", "property": "plasma frequency and Fermi velocity", "method": {"name": "r²SCAN", "program": "The DFT code and BoltzTraP2 26.3.1", "known_error": "In our tests on 28 metals, its plasma frequencies missed the measured ones by 13% in the median and were mostly too high, most of all in the magnets Fe and FeSn, at 1.7 and 2.6 times the measured."}, "notes": ["BoltzTraP2 interpolated the bands from 620 irreducible k-points. The sums over the Fermi surface are at 300 K, without spin–orbit coupling. The plasma frequency is Drude's, unscreened. All electrons are taken to have one mean free path λ, which isn't calculated. Correlations that make electrons heavier are left out."], "structure": {"cell": {"a": 4.733, "b": 11.248, "c": 15.609}, "sites": [["La", "4c", 0, 0.1168, 0.25], ["La", "8f", 0, 0.4035, 0.1085], ["Zn", "4c", 0, 0.8307, 0.25], ["Zn", "8f", 0, 0.1081, 0.0327], ["In", "8f", 0, 0.3, 0.5982]], "relaxed_in": "r²SCAN", "starting_structure": "a guess, made by putting other elements into a known structure and scaling its cell"}, "values": {"plasma_frequency_eV": 2.29, "rms_fermi_velocity_1e5_m_per_s": 2.89, "resistivity_times_mean_free_path_1e-16_ohm_m2": 28.6, "lowest_plasma_frequency_eV": 1.99, "highest_plasma_frequency_eV": 2.44, "resistivity_times_mean_free_path_along_best_axis_1e-16_ohm_m2": 25.1, "resistivity_times_mean_free_path_along_worst_axis_1e-16_ohm_m2": 34.1}, "ground_state": {"method": "r²SCAN", "program": "dft", "energy_above_hull_meV_per_atom": 48, "magnetic_order": "none"}, "notes_on_the_results": {"notes": ["The plasma frequency is 2.44 eV along c, 2.42 along a and 1.99 along b, with a root mean square of 2.29. On their own k-mesh, these sums have 0.63 states per eV and atom at the Fermi level.", "The resistivity times λ is 25.1 × 10⁻¹⁶ Ω m² along a, 28.0 along c and 34.1 along b, with a harmonic mean of 28.6."]}, "run_times": {"this_property": ["r²SCAN single point with band energies, 7 runs (16 atoms, 120 k-points): from 19 s (bands at 48 k-points) to 84 s (bands at 320 k-points) on 16 vCPUs, summing to 6.2 min.", "BoltzTraP2, band interpolation and Boltzmann transport, 4 runs (16 atoms): from 2 s (10 bands, 48 irreducible k-points) to 4 s (12 bands, 620 irreducible k-points) on 4 vCPUs (Intel Xeon), summing to 11 s.", "Together these used 1.7 vCPU-hours."]}}